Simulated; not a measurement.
{"material": "Fm-3m PbSe(110) on F-43m InP(110)", "family": "junctions of semiconductors and insulators", "design": {"substrate": "InP", "film": "PbSe", "fit": 1}, "method": "One abrupt interface between two stoichiometric slabs in vacuum, at 0 K, with the film strained to the substrate. Indices are on the axes of each space group's standard setting. Each crystal was relaxed beforehand in r²SCAN+rVV10 in VASP. The learned potential PET-MAD ranked its faces and endings, and with D3 chose the arrangement, and but for magnetic metals and some other magnets set the film's thinning and inner displacements and each slab's far face, which DFT holds as they are. r²SCAN+rVV10 in our DFT code (PAW, 480 eV, dipole correction) relaxed up to 6 Å on each side of the interface, and the same atoms of each slab alone, for up to three pairs of endings. The values are those of the pair with the highest work of separation less the cost of its two cuts, which is the potential's less what the bare slabs gain in DFT. Band edges are those of the unstrained bulk crystals in HSE06, plus any spin–orbit shift, lined up by the atoms' potentials in each slab's middle, and followed to the interface along any field there. The spin–orbit shifts of PbSe are HSE06's own, on that build. They're how far the whole zone's edges move, against the mean potential, when the coupling is turned on. The spin–orbit shifts of InP are from r²SCAN in VASP.", "check_against_measurements": {"summary": "The valence offsets were compared with published measurements on 103 pairs, whatever face was measured, and the conduction offsets on 40, many of them derived from measured gaps. They were 0.91 and 0.93 eV off (root mean square). Half of the valence offsets were within 0.38 eV, but 19 missed by over 1 eV, and the worst by 3.9 eV. Sorted afterwards, those with a face that is said to be made neutral by a partly filled plane, or with a warning of a field, did no better than predicting no change, and those with a gap of over 6 eV were about 1.2 eV off. The work and the dipole are unchecked. About a fifth of the library was added after this comparison: most of its magnets, ordered alloys and semimetals, every crystal of over 24 atoms, and those with Pr, Nd or a noble gas.", "properties": {"valence offset": {"bar": "missed, with a mean error in a change of 0.92 eV, against a bar of 0.35 and 1.76 for predicting no change", "least_change_taken_as_resolved": "0.95 eV"}, "conduction offset": {"bar": "missed, with a mean error in a change of 0.70 eV, against a bar of 0.35 and 1.42 for predicting no change", "least_change_taken_as_resolved": "0.95 eV"}}}, "known_limit": "Our DFT code often warns that a k-mesh, which is shifted off Γ, lacks the crystal's symmetry. For 107 bulk crystals with that warning, the HSE06 gaps were within 0.1 eV of VASP's. Its effect on the slabs is untested.", "warnings": ["Nothing tests how far the two crystals would react in time, or whether this interface could be grown. Other faces, endings or oxygen contents can give very different values."], "caution": "Some of these results are doubtful; see the notes after them.", "substrate": {"formula": "InP", "space_group": "F-43m", "lattice_lengths_A": [5.886, 5.886, 5.886], "face": "(110)", "cells_in_the_ending": 1, "outer_planes_before_relaxing": "InP, InP at 2.1 Å", "on_the_relaxed_bare_face": "each element's outermost atom lies at a depth of 0.0 Å for P and 0.7 Å for In", "hse06_gap_eV": 1.38, "r2scan_rvv10_gap_without_spin_orbit_coupling_eV": 1.06, "spin_orbit_coupling_included": true, "bare_ionisation_energy_eV": 5.62, "bare_electron_affinity_eV": 4.24}, "film": {"formula": "PbSe", "space_group": "Fm-3m", "lattice_lengths_A": [6.145, 6.145, 6.145], "face": "(110)", "cells_in_the_ending": 1, "outer_planes_before_relaxing": "PbSe, PbSe at 2.2 Å", "on_the_relaxed_bare_face": "each element's outermost atom lies at a depth of 0.0 Å for Se and 0.1 Å for Pb", "note": "The lattice lengths are the unstrained crystal's, and the bare levels the strained film's.", "hse06_gap_eV": 0.15, "r2scan_rvv10_gap_without_spin_orbit_coupling_eV": 0.57, "spin_orbit_coupling_included": true, "bare_ionisation_energy_eV": 4.64, "bare_electron_affinity_eV": 4.49}, "fit": "1 cell of PbSe(110) on 1 of InP(110), with [1-10] along [1-10], in 24.5 Å² and 44 atoms; the film is strained by −4.2% and −4.2% in the plane and +4.0% along its normal", "values": {"valence_offset_eV": 0.41, "conduction_offset_eV": -0.82, "work_of_separation_J_per_m2": 0.98, "shortest_distance_across_A": 2.7, "interface_dipole_eV": -0.56, "alignment": "straddling (type I), with the lower conduction edge in PbSe and the higher valence edge in PbSe"}, "standard_errors": {}, "definitions": {"valence_offset_eV": "The film's valence edge less the substrate's.", "conduction_offset_eV": "The film's conduction edge less the substrate's.", "work_of_separation_J_per_m2": "The energy to part the interface into two relaxed slabs, with the film still strained.", "shortest_distance_across_A": "The shortest distance between an atom of the substrate and one of the film.", "interface_dipole_eV": "How far joining raises the film's levels against the substrate's, from where a common vacuum level puts them."}, "search": ["the learned potential PET-MAD, with D3's dispersion, relaxed 32 placings, and has a work of separation of 0.96 J/m² for this one", "InP ends, before relaxing and in one cell of its face, in InP, InP at 2.1 Å", "PbSe ends, before relaxing and in one cell of its face, in PbSe, PbSe at 2.2 Å"], "other_endings": [], "bonding": "shortest distance across 2.70 Å (Se–In, the film's atom first); contacts within 1.17 times their covalent radii and 0.7 Å of both atoms' shortest: Se–In 4.1 per nm² at 2.70 Å", "structure": {"cell_A": [[4.162, 0.0, 0.0], [0.0, 5.886, 0.0], [0.0, 0.0, 60.48]], "symbols": "In P In P In P In P In P In P In P In P In P In P In P Pb Se Pb Se Pb Se Pb Se Pb Se Pb Se Pb Se Pb Se Pb Se Pb Se Pb Se", "substrate_atoms": 22, "positions_from_the_learned_potential_A": [[4.16, 5.47, 8.01], [2.08, 4.23, 7.35], [2.08, 2.93, 9.57], [0.0, 1.47, 9.67], [0.0, 5.87, 11.77], [2.08, 4.38, 11.71], [2.08, 2.94, 13.81], [0.0, 1.47, 13.81], [0.0, 0.0, 15.89], [2.08, 4.41, 15.89], [2.08, 2.94, 17.98], [0.0, 1.47, 17.98], [0.0, 0.0, 20.06], [2.08, 4.41, 20.06], [2.08, 2.94, 22.14], [0.0, 1.47, 22.14], [0.0, 5.87, 24.19], [2.08, 4.4, 24.23], [2.08, 2.96, 26.34], [4.16, 1.5, 26.25], [4.16, 5.78, 28.17], [2.08, 4.29, 28.49], [0.01, 3.67, 53.12], [0.01, 0.73, 53.13], [2.09, 0.72, 51.12], [2.09, 3.66, 51.12], [0.01, 3.66, 48.66], [0.01, 0.72, 48.64], [2.09, 0.72, 46.5], [2.09, 3.66, 46.5], [0.01, 3.66, 44.24], [0.01, 0.72, 44.24], [2.09, 0.72, 41.98], [2.09, 3.66, 41.98], [0.01, 3.66, 39.72], [0.01, 0.72, 39.72], [2.09, 0.72, 37.45], [2.09, 3.66, 37.45], [0.01, 3.67, 35.21], [0.01, 0.72, 35.22], [2.09, 0.72, 32.89], [2.09, 3.67, 32.95], [0.03, 3.65, 30.75], [0.01, 0.81, 30.73]], "relaxed_positions_A": [[4.16, 5.47, 8.01], [2.08, 4.23, 7.35], [2.08, 2.93, 9.57], [0.0, 1.47, 9.67], [0.0, 5.87, 11.77], [2.08, 4.38, 11.71], [2.08, 2.94, 13.81], [0.0, 1.47, 13.81], [0.0, 0.0, 15.89], [2.08, 4.41, 15.89], [2.08, 2.94, 17.98], [0.0, 1.47, 17.98], [0.0, 0.0, 20.06], [2.08, 4.41, 20.06], [2.08, 2.94, 22.14], [0.0, 1.47, 22.14], [0.0, 5.87, 24.2], [2.08, 4.4, 24.23], [2.08, 2.96, 26.35], [4.16, 1.5, 26.25], [4.17, 5.79, 28.18], [2.09, 4.3, 28.48], [0.01, 3.68, 53.12], [0.01, 0.74, 53.13], [2.09, 0.74, 51.13], [2.09, 3.68, 51.12], [0.01, 3.68, 48.66], [0.01, 0.74, 48.64], [2.09, 0.73, 46.5], [2.09, 3.68, 46.5], [0.01, 3.68, 44.24], [0.01, 0.73, 44.24], [2.09, 0.73, 41.98], [2.09, 3.68, 41.98], [0.01, 3.68, 39.72], [0.01, 0.73, 39.72], [2.09, 0.73, 37.46], [2.09, 3.68, 37.46], [0.01, 3.66, 35.25], [0.01, 0.74, 35.21], [2.09, 0.71, 32.92], [2.09, 3.68, 32.96], [0.01, 3.64, 30.79], [0.01, 0.78, 30.73]], "largest_force_eV_per_A": 0.061}, "notes_on_the_results": {"warnings": ["Spin–orbit coupling may close or invert PbSe's gap, so its edges may be out by a few tenths of an eV.", "The comparison with measurements had no search of the whole zone, and took every spin–orbit shift from r²SCAN, so it doesn't test how the edges of PbSe are found here."]}, "run_times": ["structure search with the learned potential PET-MAD and D3 (44 atoms): 124 s on 16 vCPUs (Intel Xeon).", "r²SCAN+rVV10 potentials and edges of a bulk crystal in our DFT code, 2 runs (2 atoms): 4 to 13 s each on 16 vCPUs (AMD EPYC, Intel Xeon).", "HSE06 band edges of a bulk crystal in our DFT code, 2 runs (2 atoms): 6 to 19 s each on 16 vCPUs (AMD EPYC, Intel Xeon).", "r²SCAN+rVV10 relaxation of a slab in our DFT code, 3 runs (22 to 44 atoms): 31 to 127 s each on 16 vCPUs (AMD EPYC, Intel Xeon).", "r²SCAN+rVV10 single point of a slab in our DFT code, 3 runs (22 to 44 atoms): 20 to 52 s each on 16 vCPUs (AMD EPYC, Intel Xeon).", "HSE06 band edges of InP, at listed points and over the zone, in our DFT code (2 atoms): 7 s on 16 vCPUs (AMD EPYC).", "HSE06 band edges of PbSe, at listed points and over the zone, in our DFT code (2 atoms): 9 s on 16 vCPUs (Intel Xeon).", "HSE06 band edges of PbSe over the zone, without and with spin–orbit coupling, each started from r²SCAN, in our DFT code (2 atoms): 41 s on 16 vCPUs (Intel Xeon)."]}